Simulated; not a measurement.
{"title": "Diffusion of Ti through HfB₂, as an interstitial", "series": ["Guests in HfB₂, between the sites", "Ti in conducting borides, oxides and phosphides, between the sites"], "method": "Plane-wave PAW DFT in our DFT code, in a neutral periodic cell of the ideal crystal, of fixed size, at 0 K, with no zero-point energy or spin–orbit coupling. The learned potential PET-OMat-S 1.0 proposed starting structures, and gives none of the values. r²SCAN relaxed them with quicker settings: a 2×2×2 k-mesh, a smearing of 0.2 eV, coarser grids, larger cores for a host's late metals, and plane waves that fade out around 390 eV. r²SCAN's energies are single points at those structures, on a 5×5×5 mesh (interpolated from a coarser one) with that cutoff at 390 eV and a search for lower electronic and magnetic states, and are extrapolated from a smearing of 0.1 eV to none. PBEsol, RPBE and optB86b-vdW gave single points on the coarse mesh, with spin only where r²SCAN has moments and with those structures stretched to each one's own lattice, and take r²SCAN's correction for the mesh. HSE06 did likewise at r²SCAN's lattice, for r²SCAN's lowest form and highest saddle alone, though a hybrid on so coarse a mesh is unreliable in a conductor.", "search": "The potential found 17 forms and tried 68 paths between them. r²SCAN then made 30 relaxations, screened the saddles that could matter by single points, and made 20 climbing-image elastic bands, from bent starts. No saddle's vibrations were calculated. The search lets the guest push out a host atom that stays near, but adds no other defect to the ideal crystal. This is diffusion through the perfect lattice, while in a real film grain boundaries are often much faster.", "definitions": "The migration barrier is the highest saddle of the lowest path found on which the guest can travel without end, over the defect's lowest form. The highest saddle over the guest's own element is the solution energy plus the barrier. The guest comes from hexagonal close-packed Ti. A relaxation volume is by how much the defect would swell the crystal at a fixed shape (which the bulk modulus also assumes), and directions are on the conventional cell's three axes.", "known_errors": "Interstitials' barriers in compounds haven't been checked against measurements. In tests, a final mesh 1.6 times as dense moved 9 barriers by 0.01 eV on average (0.4% of their size, and 0.03 eV at most), and 21 vacancies' formation energies by 0.03 eV on average (1.4% of their size, and 0.13 eV at most). Cells of twice the size moved 14 barriers by 0.09 eV on average (3.0% of their size, and 0.39 eV at most), and 12 vacancies' formation energies by 0.07 eV on average (2.3% of their size, and 0.29 eV at most). VASP in our DFT code's place moved 7 barriers by 0.01 eV on average (0.3% of their size, and 0.02 eV at most), and 4 vacancies' formation energies by 0.01 eV on average (0.3% of their size, and 0.02 eV at most). The search can miss a lower path or form. Of 53 routes that a test searched again, twice as hard and with other potentials, 4 ended with a saddle or a resting form over 0.1 eV lower, and 2 with one that much higher, by up to 23% of the barrier. ", "host": {"name": "HfB₂", "structure": "AlB₂ type", "space_group": "P6/mmm (191)", "r²SCAN lattice constants, Å": [3.137, 3.137, 3.479], "r²SCAN bulk modulus, GPa": 258, "supercell": "192 sites, at least 12.55 Å from their images", "formation energy, eV per atom": {"r²SCAN": -1.07, "PBEsol": -1.08, "RPBE": -0.98, "optB86b-vdW": -1.04}, "r²SCAN mean Bader charges, e": {"Hf": 1.7, "B": -0.85}, "r²SCAN chemical potentials, in eV from the pure elements'": {"Hf-rich": {"Hf": 0.0, "B": -1.6}, "B-rich": {"Hf": -3.21, "B": 0.0}}}, "values": {"migration barrier, eV": {"r²SCAN": 0.83, "PBEsol": 0.62, "RPBE": 1.07, "optB86b-vdW": 0.82, "HSE06": 0.96}, "solution energy, eV": {"r²SCAN": 12.42, "PBEsol": 12.38, "RPBE": 11.81, "optB86b-vdW": 12.01}, "highest saddle over the guest's own element, eV": {"r²SCAN": 13.25, "PBEsol": 13.0, "RPBE": 12.88, "optB86b-vdW": 12.83}, "directions": "That barrier is for travel within the (0 0 1) plane or any equivalent.", "migration barrier in all three dimensions, eV": {"r²SCAN": 0.91, "PBEsol": 0.63, "RPBE": 1.2, "optB86b-vdW": 0.85}, "with the guest never resting on a host atom's site": {"lowest such form over the lowest of all, eV": {"r²SCAN": 0.1, "PBEsol": 0.08, "RPBE": 0.37, "optB86b-vdW": 0.17}, "migration barrier from that form, eV": {"r²SCAN": 0.74, "PBEsol": 0.55, "RPBE": 0.71, "optB86b-vdW": 0.64}}, "agreement": "r²SCAN, PBEsol, RPBE and optB86b-vdW put the migration barrier from 0.62 to 1.07 eV, a spread of 54% of r²SCAN's value."}, "rates": {"about": "Each is log₁₀ of a rate in s⁻¹, as ν exp(−E/kT) with that functional's energy. ν is 6.7 THz, the frequency in a sine-shaped well of the limiting hop's r²SCAN height, length and mass. That leaves out the entropy and the number of equivalent hops, which can add two or more decades, and an error of 0.1 eV is 0.75 decades at 400 °C.", "one interstitial's passages over the highest saddle": {"100 °C": {"r²SCAN": 1.6, "PBEsol": 4.4, "RPBE": -1.7, "optB86b-vdW": 1.8}, "400 °C": {"r²SCAN": 6.6, "PBEsol": 8.2, "RPBE": 4.8, "optB86b-vdW": 6.7}, "800 °C": {"r²SCAN": 8.9, "PBEsol": 9.9, "RPBE": 7.8, "optB86b-vdW": 9.0}}}, "the lowest form, in r²SCAN": {"form": "The guest is on a site of B, 0.12 Å from its centre. Empty or shared site: B (1.7 Å from the guest). An atom of B (2.0 Å from the guest) lies off the sites, 1.49 Å from an atom of B. An atom of B (2.0 Å from the guest) lies off the sites, 1.49 Å from an atom of B.", "guest's nearest atoms' distances, Å": {"B": [1.99, 1.99, 2.09, 2.09]}, "guest's moment, μB": 0.0, "relaxation volume, Å³": 29.8, "atoms around the guest (x y z from it, Å)": "B 0.74 1.85 0.00; B -0.75 1.84 0.00; B 1.75 -1.14 0.00; B -1.76 -1.13 0.00; Hf 1.71 0.78 -1.83; Hf 1.71 0.78 1.83; Hf -1.72 0.78 -1.83; Hf -1.72 0.78 1.83; Hf 0.00 -1.98 -1.78; Hf 0.00 -1.98 1.78; B 3.21 -0.13 0.00; B -3.22 -0.13 0.00; B 1.60 -2.86 0.00; B -1.61 -2.86 0.00; B 1.91 2.79 0.00; B -1.92 2.79 0.00; B -0.01 -0.12 -3.47; B -0.01 -0.12 3.47"}, "the highest saddle, in r²SCAN": {"on a hop in which": "the guest moves 1.32 Å", "guest's nearest atoms' distances, Å": {"B": [1.92, 1.92, 2.28, 2.28], "Hf": [1.94]}, "guest's Bader charge, e": 0.72, "guest's Bader volume, Å³": 8.7, "guest's moment, μB": 0.0, "relaxation volume, Å³": 24.4, "atoms around the guest (x y z from it, Å)": "B -0.85 1.27 -1.16; B -0.85 -1.27 -1.16; Hf 1.35 0.00 1.39; B 0.79 1.90 -0.98; B 0.79 -1.90 -0.98; Hf -2.43 0.00 0.82; B 2.33 -0.89 -0.85; B 2.33 0.89 -0.85; B -0.66 -0.90 2.55; B -0.66 0.90 2.55; Hf 0.80 0.00 -2.70; Hf -0.72 2.74 0.85; Hf -0.72 -2.74 0.85; B -2.38 1.91 -0.95; B -2.38 -1.91 -0.95; B 0.92 -1.87 2.70; B 0.92 1.87 2.71"}, "path": {"about": "Energies here are r²SCAN's with the quicker settings, over form A, which is the lowest with the final ones. These hops can be repeated without end, and each round advances the guest by 2.72 Å along [2 1 0] on average.", "forms": {"A": {"energy, eV": 0.0, "form": "The guest is on a site of B, 0.12 Å from its centre. Empty or shared site: B (1.7 Å from the guest). An atom of B (2.0 Å from the guest) lies off the sites, 1.49 Å from an atom of B. An atom of B (2.0 Å from the guest) lies off the sites, 1.49 Å from an atom of B."}, "B": {"energy, eV": 0.17, "form": "The guest lies off the sites, 1.03 Å from the nearest. Empty or shared site: Hf (1.0 Å from the guest). An atom of Hf lies off the sites, 1.91 Å from the guest."}, "C": {"energy, eV": 0.53, "form": "The guest lies off the sites, 1.35 Å from the nearest."}}, "hops": [{"from": "B", "to": "C", "in which": "the guest moves 1.32 Å", "top, eV": 0.93}, {"from": "C", "to": "B", "in which": "the guest moves 1.32 Å", "top, eV": 0.93}]}, "run_times": ["r²SCAN relaxation of the perfect supercell, in our DFT code (192 atoms): 156 s on 16 vCPUs (AMD EPYC).", "r²SCAN single points at the full cutoff, on the fine mesh with a search for lower electronic states, and on the coarse mesh, in our DFT code (192 atoms): 618 s on 32 vCPUs (AMD EPYC).", "single points in PBEsol, RPBE, optB86b-vdW, in our DFT code (192 atoms): 311 s on 8 vCPUs (AMD EPYC).", "relaxations of a reference crystal or molecule in each functional, in our DFT code, 8 runs (2 to 36 atoms): 6 to 49 s each on 8 vCPUs (AMD EPYC).", "a search for forms and paths with the learned potential PET-OMat-S 1.0, which only proposes structures (193 atoms): 1,685 s on 8 vCPUs (AMD EPYC).", "a stretch of the search for the lowest path, which is many r²SCAN relaxations and elastic bands, in our DFT code (193 atoms): 1,038 s on one H100.", "r²SCAN single points at the full cutoff, on the fine mesh with a search for lower electronic states, and on the coarse mesh, in our DFT code, 5 runs (193 atoms): 44 to 54 s each on one H100.", "single points in PBEsol, RPBE, optB86b-vdW, in our DFT code (193 atoms): 56 s on one H100.", "single points in HSE06, in our DFT code (193 atoms): 91 s on one H100."]}